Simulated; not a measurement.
{"formula": "Ba3Ti4Nb4O21", "space_group": "C2/c", "property": "effective masses", "method": {"name": "r²SCAN without spin–orbit coupling or phonons, as the bare bands' conductivity masses, averaged over each edge's carriers at 300 K", "program": "The DFT code and BoltzTraP2 26.3.1", "known_error": "We have no test on bands as narrow as its holes', whose masses depend strongly on the functional, and whose real carriers often hop as small polarons, while in our tests the electrons' masses of 12 semiconductors were 8% off HSE06's."}, "notes": ["A carrier's mass is the harmonic mean over directions.", "The distance to the next band is the least at one k-point, among the states within 0.1 eV of the edge.", "The remaining notes are on the crystal's structure and ground state.", "The gap in r²SCAN is typically 20 to 30% too narrow, by our tests."], "values": {"electron_mass_mₑ": 0.81, "electron_masses_by_direction_mₑ": {"at 4° from c": 0.64, "along b": 0.92, "at 4° from the normal to the bc plane": 0.96}, "electron_density_of_states_mass_mₑ": 0.8, "effective_density_of_conduction_states_at_300_K_per_cm3": 1.8e+19, "conduction_bottom_at": "Γ", "distance_to_the_next_conduction_band_eV": 0.39, "hole_mass_mₑ": 4.3, "hole_masses_by_direction_mₑ": {"along b": 3.1, "along a": 3.2, "along c": 20}, "hole_density_of_states_mass_mₑ": 4.2, "effective_density_of_valence_states_at_300_K_per_cm3": 2.2e+20, "valence_top_at": "Γ", "distance_to_the_next_valence_band_eV": 0.0}, "structure": {"cell": {"a": 15.638, "b": 9.089, "c": 11.765, "beta": 90.08}, "sites": [["Ba", "4e", 0, 0.0884, 0.25], ["Ba", "8f", 0.1995, 0.2961, 0.75], ["Ti", "8f", 0.002, 0.2564, 0.5951], ["Ti", "8f", 0.1231, 0.3811, 0.4089], ["Nb", "8f", 0.12, 0.3722, 0.0958], ["Nb", "8f", 0.1646, 0.0077, 0.4968], ["O", "4e", 0, 0.7092, 0.25], ["O", "8f", 0.0008, 0.2934, 0.4258], ["O", "8f", 0.083, 0.1034, 0.9045], ["O", "8f", 0.086, 0.1052, 0.6028], ["O", "8f", 0.1004, 0.3987, 0.9265], ["O", "8f", 0.1002, 0.4028, 0.252], ["O", "8f", 0.1017, 0.3977, 0.573], ["O", "8f", 0.1563, 0.175, 0.3979], ["O", "8f", 0.1567, 0.1725, 0.1061], ["O", "8f", 0.2392, 0.4268, 0.4015], ["O", "8f", 0.2413, 0.4259, 0.1005]], "relaxed_in": "r²SCAN", "starting_structure": "a guess, made by putting other elements into another crystal's structure, and relaxing or resizing it with learned potentials"}, "ground_state": {"method": "r²SCAN", "program": "dft", "energy_above_hull_meV_per_atom": 0, "magnetic_order": "none"}, "run_times": {"this_property": ["r²SCAN single point with band energies, 5 runs (64 atoms, 18 k-points): from 22 s (bands at 21 k-points) to 4.0 min (bands at 320 k-points) on 16 vCPUs (AMD EPYC), summing to 12 min.", "BoltzTraP2, band interpolation and Boltzmann transport (64 atoms, 14 bands, 400 irreducible k-points): 4 s on 4 vCPUs (AMD EPYC).", "Together these used 3.1 vCPU-hours."]}}